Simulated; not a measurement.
{"film": "amorphous In–Ga–Zn oxide (In:Ga:Zn = 4:2:3)", "defect": "a doubly ionised oxygen vacancy", "series": "Oxygen vacancies in whole cells of amorphous In–Ga–Zn oxides, from film to film", "method": "Plane-wave PAW DFT in our DFT code, at the one k-point (¼, ¼, ¼) and at the film's own fixed lattice. r²SCAN found the structures, with the middle of a smooth cutoff at 330 eV in the searches and then at 540 eV. HSE06, DD-PBE0 and HISS are single points at those structures, at 510 eV. DD-PBE0 has 1/ε∞ = 0.267 of exact exchange, by the film's calculated ε∞, and HISS is a double range-separated hybrid. An even number of electrons was relaxed without spin, and then tested for a lower magnetic state in r²SCAN, but not in the hybrids. \"HSE06, relaxed\" has each structure converged again in HSE06. The search alone was at the k-point (½, ½, ½). A site is named by the metals about its O in the perfect film. A vacancy's site is the O's place that is left over when all O are matched to those by the least movement. The vacancy was relaxed at every O, and again with each near O halfway into it. Further starts came from a learned potential, which relaxed nine hard shakes at every O, and annealed the 16 lowest sites for 16 ps at up to 900 K. The neutral vacancy was relaxed at every O and about the lowest ionised forms, with metals drawn together, but had no anneal of its own, which may raise the level. A neutral form counts only if it keeps its electrons, though one that gives them to the conduction band may lie lower. A minimum or a hop wasn't kept if its atoms that move over 0.5 Å (16 or more, for a neutral form) form a chain across the cell, and so join their own images. A glass can relax for good when it's disturbed. So at low or limiting minima the defect was undone and the film relaxed, and any gain of over 0.05 eV was added back there, and at each minimum that is nearer to that film than to the first. That test can miss a gain, so a low site may still owe some of its depth to one. It can also find a gain that a form hadn't taken, which puts that form too high. A vacancy's O was put back in its own place and in other holes, 24 of them for the lowest sites. Hops between those minima were then tried in rounds, the likeliest to carry the flow first, by nudged elastic bands, and each saddle was converged and relaxed down both sides. It gets the lesser of their gains, and lies no lower than either. A converged elastic band also joins its own ends, at its top, and a low one that failed to was run longer, with twice the images. A band can step over a narrow saddle or a gain, or pass through a minimum or a hop that spans the cell, and so may join its ends too low. A minimum's chain across the cell was counted from the first film. But once the search had ended, up to two refused minima of charge +2 were tested further, if they lay over 0.05 eV under the lowest and had no chain as counted from a film that had relaxed for good. Each was kept if it stayed that low after more tests for a gain, and also after allowing for its change against plain vacancies in a cell four times as large. A gain that those tests found was also added back at any kept minimum that is nearer to its film than to every earlier one. The long-range barrier is the top of the lowest way that was found from a site to its own periodic image, over the cell's lowest site, without the zero-point energy. The diffusivity D is that of one defect in equilibrium on the whole periodic network, as the mean of three axes. The search aims at the lowest way in any direction, so D is often that of one channel, which repeats from cell to cell. Rates are from harmonic transition-state theory with quantum modes and no thermal expansion, times Skodje and Truhlar's tunnelling factor for a parabolic barrier. A prefactor is one saddle's rate divided by exp(−barrier/kT), so it includes the zero-point energy, which the barrier leaves out. Every method's rate has r²SCAN's prefactor, in which any other mode within 15 cm⁻¹ of zero counts as 15. The modes are the whole cell's, at the search's settings. A site's share of the time includes its vibrations' free energy, and a rate from the lowest site counts only for that site's share. Only the sites and saddles that matter most were converged at 540 eV, and have their own hybrids and modes. The rest keep the search's energies, moved as those moved on average, though a hybrid can reorder them by a few tenths of an eV. A linear fit of ours, of the hybrids' energies to interatomic distances, then picked any further minima of charge +2 that a hybrid might put under the lowest, and up to three of those were converged too. One was passed over if it lay in another relaxed film, or if its own or a neighbour's undoing showed a gain in r²SCAN, or by that fit one of over half its depth in a hybrid. No value is the fit's. It also picked saddles to converge, where their assumed heights made a hybrid's way across seem too low or too high. A step's free energy is never taken as lower than that of either end. Where unconverged minima more than halved D in that way, the weightiest were converged too. A missed hop would make D too low, and a missed deeper site too high. A real film also has rarer and deeper sites than one cell, and other defects that trap, so fewer defects should move more slowly there. A formation energy has the Fermi level at the same method's conduction edge, with the atoms at rest, counts O from ½O₂ and H from ½H₂, and has Kumagai and Oba's correction for a charge's images, as the mean over the cell's converged structures at that charge. The level is the Fermi level at which the lowest forms that were found at the two charges tie, wherever they lie in the cell. It's counted from that edge, so one in the gap is negative. D is the vacancy's, as the net flow of O that it carries, and not a tracer's. D at the edge is for the Fermi level at the conduction edge, if the ionised vacancy freely becomes the cell's lowest neutral one, which is assumed not to move. That one's hops would raise it, and a lower neutral form would lower it. It leaves out the charge +1, and the change in vibrations between those two. In, Ga and Zn count as bonded to O within 2.65, 2.35 and 2.5 Å, and to H within 2.45, 2.2 and 2.25. A bond to O is broken or made if it passes that by 0.15 Å on both sides.", "film's_making": "The film is modelled by 6 cubic, periodic and stoichiometric cells of 168 atoms, with no surface and no hydrogen of their own. A learned potential cooled each from a melt, at 10 K/ps from 1,900 to 700 K, at no pressure. 2 more of this film's cells were dropped for beginning to crystallise. r²SCAN relaxed the cells to zero pressure, though a cube keeps a shear stress of about 1 GPa, and aged them: it put a vacancy (neutral, and +2) or a proton at each O, or a hydride beside each metal atom, relaxed, undid that and relaxed again, and kept any form that was over 0.04 eV lower with no O–O or metal–metal bond. A wider search can still find lower ones. A sputtered or ALD film isn't made so, and its structure may differ.", "known_errors": "An ionised vacancy's change fills much of so small a cell, so one cell's figures are rough. In six cells of different compositions, r²SCAN's search went on with more starts at every O, about 65% more hops and a longer anneal at 1,000 K. That found a lower way across in three, by 0.10 to 0.32 eV, and moved the barrier by 0.13 eV (root mean square; 9%) and D at 300 °C by 0.9 of a decade. In 12 cells the lowest site and the two weightiest saddles were converged again in a cell eight times as large, in r²SCAN at the lower cutoff and with no new search. The heights of 19 saddles moved by 0.27 eV (root mean square; 19% of the mean barrier), and by up to 0.8, while 5 didn't converge. None of those cells was of lowered density. A minimum that is nearer to several relaxed films than to the first takes the greatest of their gains, which may be too much. At the search's own sites every method takes r²SCAN's gain, which the lowest has in about a third of the cells. Some of a site's depth in a hybrid may be a gain of the film's that r²SCAN lacks. The remaining tests were of single hops in such films. At the full cutoff and with opposite finite differences, 12 hops' r²SCAN prefactors moved by 0.08 of a decade (root mean square; 20%), but the harmonic approximation itself wasn't tested. At the same structures, 31 r²SCAN barriers differed in VASP by 0.05 eV (root mean square; 6%). Against the RPA at the same structures, 36 barriers of defects with H were on average 12% lower in r²SCAN, and 7 to 8% in HSE06 and DD-PBE0, while HISS's scattered by 12%. For 24 of bare vacancies, the root mean square difference was 5% in HSE06 and DD-PBE0, 10% in r²SCAN and 14% in HISS.", "lab_check": "We found no measured barrier or rate that is known to be this defect's, so these values are unchecked. Models of films' anneals and transistors' drift that were built on like calculations have missed their tests against measurements.", "cell": {"name": "cell 5", "atoms": "In32 Ga16 Zn24 O96", "side_Å": 12.91, "film's_density_g/cm³": 6.04, "defects_per_cm³": "5e+20"}, "search": "736 relaxations and 630 tried hops gave 439 minima and 279 saddles that were kept. Of those, 7 sites and 10 tops were converged at 540 eV and kept, which in r²SCAN at 300 °C have 100% of the defect's time and 80% of the resistance. The main ones are given.", "lowest_sites": [{"site": "O 84 (In4)", "film's_change": {"furthest_move": "In by 1.46 Å", "move_over_0.5_Å": "1 In and 1 O", "bonds_broken": "1 In–O and 1 Zn–O", "bonds_made": "2 In–O and 1 Zn–O"}, "over_the_lowest_eV": {"r²SCAN": 0.0, "HSE06": 0.0, "DD-PBE0": 0.0, "HISS": 0.0, "HSE06, relaxed": 0.0}, "share_of_the_defect's_time_in_r²SCAN": {"100 °C": "34%", "400 °C": "20%"}}, {"site": "O 84 (In4)", "film's_change": {"furthest_move": "In by 1.49 Å", "move_over_0.5_Å": "1 In, 1 Zn and 1 O", "bonds_broken": "1 In–O and 2 Zn–O", "bonds_made": "2 In–O and 1 Zn–O"}, "over_the_lowest_eV": {"r²SCAN": 0.06, "HSE06": 0.08, "DD-PBE0": 0.09, "HISS": 0.11, "HSE06, relaxed": 0.08}, "share_of_the_defect's_time_in_r²SCAN": {"100 °C": "29%", "400 °C": "34%"}}, {"site": "O 82 (In2Zn)", "film's_change": {"furthest_move": "Zn by 1.18 Å", "move_over_0.5_Å": "1 Zn, 2 O and 1 In", "bonds_broken": "1 In–O and 1 Zn–O", "bonds_made": "1 In–O, 1 Ga–O and 2 Zn–O"}, "over_the_lowest_eV": {"r²SCAN": 0.06, "HSE06": 0.19, "DD-PBE0": 0.21, "HISS": 0.4, "HSE06, relaxed": 0.19}, "share_of_the_defect's_time_in_r²SCAN": {"100 °C": "32%", "400 °C": "30%"}}], "lowest_way_across_in_r²SCAN": {"steps": 15, "sites": "O 79 (In3Zn), O 109 (GaZn2), O 106 (GaZn2), O 118 (InGaZn), O 141 (In2GaZn), O 82 (In2Zn), O 111 (In2Ga), O 137 (GaZn2), O 166 (In2Zn), O 79 (In3Zn)"}, "limiting_steps": [{"step": "O moves into the vacancy", "top": "a saddle", "sites": ["In2Zn", "In3Zn"], "O_moves_Å": 1.98, "film's_change": {"furthest_move": "O by 1.98 Å", "move_over_0.5_Å": "2 O and 1 Zn", "bonds_broken": "1 In–O and 1 Zn–O", "bonds_made": "1 In–O and 1 Zn–O"}, "moving_O's_metals": "In at 2.05 Å (5 O), In at 2.11 Å (5 O), In at 2.25 Å (5 O)", "atoms_within_3.5_Å_of_the_moving_O_xyz": "O 0.00 0.00 0.00; In -0.53 -1.66 -1.07; In 0.92 1.20 1.47; In -1.99 1.04 -0.12; O -1.16 1.74 1.68; Zn -0.06 0.85 -2.67; O -2.50 -0.74 -1.19; O -1.16 2.08 -1.70; O 2.82 0.81 0.68; O 1.31 -2.61 -1.04; Zn 3.11 -0.26 -0.93; O -0.54 -0.97 -3.10", "imaginary_wavenumber_cm⁻¹": 80, "over_the_lowest_site_eV": {"r²SCAN": 1.45, "HSE06": 1.49, "DD-PBE0": 1.5, "HISS": 1.56, "HSE06, relaxed": 1.48}, "prefactor_from_r²SCAN's_lowest_site_THz": {"100 °C": 22.0, "200 °C": 22.0, "300 °C": 23.0, "400 °C": 23.0}, "share_of_the_network's_resistance_in_r²SCAN": {"100 °C": "54%", "400 °C": "34%"}, "sets_the_barrier_in": ["r²SCAN"]}, {"step": "the film rearranges about the defect", "top": "a saddle", "sites": ["In2Zn", "In2Ga"], "O_moves_Å": 1.47, "film's_change": {"furthest_move": "O by 1.47 Å", "move_over_0.5_Å": "3 O", "bonds_broken": "1 Ga–O and 2 Zn–O", "bonds_made": "1 Zn–O"}, "moving_O's_metals": "In at 2.04 Å (5 O), In at 2.15 Å (6 O)", "atoms_within_3.5_Å_of_the_moving_O_xyz": "O 0.00 0.00 0.00; In -2.04 -0.14 0.02; In 0.61 -2.01 -0.44; Ga 0.27 -0.60 2.56; Zn -0.27 -0.16 -2.64; O -1.48 -1.95 -1.20; O 0.83 -2.17 1.75; O -0.42 1.14 2.71; O 1.28 -1.31 -2.39; O -2.53 1.81 0.56; O 2.43 1.50 -1.37; O 2.82 -1.96 -0.16; O 0.73 3.37 -0.14", "imaginary_wavenumber_cm⁻¹": 202, "over_the_lowest_site_eV": {"r²SCAN": 1.41, "HSE06": 1.58, "DD-PBE0": 1.62, "HISS": 1.91, "HSE06, relaxed": 1.59}, "prefactor_from_r²SCAN's_lowest_site_THz": {"100 °C": 24.0, "200 °C": 20.0, "300 °C": 18.0, "400 °C": 16.0}, "share_of_the_network's_resistance_in_r²SCAN": {"100 °C": "12%", "400 °C": "7%"}, "sets_the_barrier_in": ["HSE06", "HSE06, relaxed"]}, {"step": "O moves into the vacancy", "top": "a saddle", "sites": ["In4", "In2Zn"], "O_moves_Å": 2.45, "film's_change": {"furthest_move": "O by 2.45 Å", "move_over_0.5_Å": "4 O and 1 In", "bonds_broken": "1 In–O and 1 Zn–O", "bonds_made": "3 In–O and 2 Zn–O"}, "moving_O's_metals": "In at 2.01 Å (5 O), In at 2.04 Å (5 O)", "atoms_within_3.5_Å_of_the_moving_O_xyz": "O 0.00 0.00 0.00; In 1.01 -0.50 1.67; In -1.27 -0.63 -1.47; O 0.55 1.46 2.22; O 1.50 -2.38 0.39; O -0.82 1.00 -2.53; Zn 2.51 -0.58 -1.22; Zn -1.28 2.15 1.71; O 1.25 -1.25 -2.50; O -0.99 -2.76 -1.08; O -3.10 0.29 -0.66; In -0.59 -3.00 1.02; O -0.13 -1.89 2.75; O -0.33 3.32 0.35; In -0.31 2.85 -1.79", "imaginary_wavenumber_cm⁻¹": 155, "over_the_lowest_site_eV": {"r²SCAN": 1.55, "HSE06": 1.64, "DD-PBE0": 1.65, "HISS": 1.76, "HSE06, relaxed": 1.64}, "prefactor_from_r²SCAN's_lowest_site_THz": {"100 °C": 23.0, "200 °C": 22.0, "300 °C": 21.0, "400 °C": 21.0}, "share_of_the_network's_resistance_in_r²SCAN": {"100 °C": "3%", "400 °C": "8%"}}, {"step": "O moves into the vacancy", "top": "a saddle", "sites": ["In2Zn", "In4"], "O_moves_Å": 2.48, "film's_change": {"furthest_move": "O by 2.48 Å", "move_over_0.5_Å": "4 O and 1 In", "bonds_broken": "4 In–O and 2 Zn–O", "bonds_made": "2 In–O and 1 Zn–O"}, "moving_O's_metals": "In at 2.02 Å (5 O), In at 2.04 Å (5 O)", "atoms_within_3.5_Å_of_the_moving_O_xyz": "O 0.00 0.00 0.00; In 1.01 -0.55 1.66; In -1.28 -0.67 -1.44; O 0.55 1.40 2.25; O -0.88 0.95 -2.54; O 1.50 -2.41 0.38; Zn 2.52 -0.68 -1.20; Zn -1.28 2.07 1.74; O 1.25 -1.28 -2.51; O -0.99 -2.79 -1.06; O -3.12 0.22 -0.64; O -0.34 3.25 0.37; In -0.58 -3.08 1.03; In -0.32 2.77 -1.76; O -0.12 -1.95 2.74", "imaginary_wavenumber_cm⁻¹": 149, "over_the_lowest_site_eV": {"r²SCAN": 1.52, "HSE06": 1.6, "DD-PBE0": 1.61, "HISS": 1.71, "HSE06, relaxed": 1.6}, "prefactor_from_r²SCAN's_lowest_site_THz": {"100 °C": 7.9, "200 °C": 7.6, "300 °C": 7.4, "400 °C": 7.3}, "share_of_the_network's_resistance_in_r²SCAN": {"100 °C": "3%", "400 °C": "5%"}, "sets_the_barrier_in": ["DD-PBE0", "HISS"]}], "long-range_barrier_eV": {"r²SCAN": 1.45, "HSE06": 1.58, "DD-PBE0": 1.61, "HISS": 1.71, "HSE06, relaxed": 1.59}, "its_range_across_methods": {"eV": 0.26, "percent_of_their_mean": 16}, "that_barrier_plus_the_lowest_site's_formation_energy_eV": {"r²SCAN": 3.28, "HSE06": 3.49, "DD-PBE0": 4.28, "HISS": 4.6, "HSE06, relaxed": 3.55}, "plainly_relaxed_vacancies_over_the_lowest_site_in_r²SCAN_eV": {"least": 0.0, "median": 1.62}, "level_(+2/0)_between_the_lowest_forms,_from_the_conduction_edge_eV": {"r²SCAN": 0.41, "HSE06": 0.28, "DD-PBE0": -0.08, "HISS": 0.01, "HSE06, relaxed": 0.25}, "diffusivity": {"100 °C": {"log10_of_D_in_cm²/s": {"r²SCAN": -20.8, "HSE06": -21.9, "DD-PBE0": -22.2, "HISS": -23.9, "HSE06, relaxed": -21.9}, "range_in_decades": 3.1, "log10_of_D_at_the_edge": {"r²SCAN": -20.8, "HSE06": -21.9, "DD-PBE0": -24.2, "HISS": -24.1, "HSE06, relaxed": -21.9}}, "200 °C": {"log10_of_D_in_cm²/s": {"r²SCAN": -16.8, "HSE06": -17.5, "DD-PBE0": -17.7, "HISS": -19.0, "HSE06, relaxed": -17.5}, "range_in_decades": 2.2, "log10_of_D_at_the_edge": {"r²SCAN": -16.8, "HSE06": -17.5, "DD-PBE0": -19.1, "HISS": -19.1, "HSE06, relaxed": -17.5}}, "300 °C": {"log10_of_D_in_cm²/s": {"r²SCAN": -14.1, "HSE06": -14.6, "DD-PBE0": -14.7, "HSE06, relaxed": -14.6}, "range_in_decades": 1.7, "log10_of_D_at_the_edge": {"r²SCAN": -14.1, "HSE06": -14.6, "HSE06, relaxed": -14.6}}, "400 °C": {"log10_of_D_in_cm²/s": {"r²SCAN": -12.2, "HSE06": -12.6, "DD-PBE0": -12.7, "HISS": -13.5, "HSE06, relaxed": -12.6}, "range_in_decades": 1.3, "log10_of_D_at_the_edge": {"r²SCAN": -12.2, "HSE06": -12.6, "DD-PBE0": -13.5, "HISS": -13.7, "HSE06, relaxed": -12.6}}}, "Arrhenius_fit_of_D": {"activation_energy_eV": {"r²SCAN": 1.43, "HSE06": 1.55, "DD-PBE0": 1.58, "HISS": 1.73, "HSE06, relaxed": 1.56}, "log10_of_D0_in_cm²/s": {"r²SCAN": -1.5, "HSE06": -0.9, "DD-PBE0": -0.8, "HISS": -0.6, "HSE06, relaxed": -0.9}}, "notes": ["The defect was undone at 30 minima of charge +2, and the film gained under 0.05 eV at each."], "run_times": ["rough r²SCAN relaxations of a search, in our DFT code, 112 runs (168 atoms): 50 to 816 s each on 4 vCPUs (AMD EPYC, Intel Xeon).", "rough r²SCAN searches for saddles, from guesses or nudged elastic bands, with their descents, in our DFT code, 210 runs (167 atoms): 751 to 4,621 s each on 4 vCPUs (AMD EPYC, Intel Xeon).", "r²SCAN relaxation and single point, in our DFT code, 7 runs (167 atoms): 11 to 16 s each on one H200.", "single points in HSE06, DD-PBE0, HISS, with the search for lower states, in our DFT code, 17 runs (167 atoms): 36 to 73 s each on one H200.", "HSE06 relaxation and single point, in our DFT code, 7 runs (167 atoms): 19 to 34 s each on one H200.", "the whole cell's rough r²SCAN force constants, by finite differences, in our DFT code, 17 runs (167 atoms): 107 to 155 s each on one H200.", "r²SCAN saddle search and single point, in our DFT code, 9 runs (167 atoms): 12 to 20 s each on one H200.", "HSE06 saddle search and single point, in our DFT code, 10 runs (167 atoms): 26 to 35 s each on one H200.", "r²SCAN saddle search and single point, in our DFT code (167 atoms): 13 s on one H100.", "the molecule O₂ in each method, in our DFT code (2 atoms): 291 s on 8 vCPUs (AMD EPYC)."]}